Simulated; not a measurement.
{"formula": "MgCd3O4", "space_group": "Cmmm", "property": "phonon spectrum", "method": {"name": "harmonic phonons by finite displacements in r²SCAN", "program": "The DFT code for the forces and phonopy 4.13 for the dynamical matrices, with our own scripts for the force constants, their interpolation and the sums", "known_error": "In our tests of r²SCAN on insulators without moments, the highest optical frequency at Γ, without any longitudinal shift, was typically 1.3% from the measured one (91 crystals) and the entropy at 298 K 1.2% (62), with nine in ten within about 6 and 4%, but one soft polar mode was 30% too low. Those tests had phonopy's usual interpolation, and not this one, which hasn't been tested against measurement. It's least sure for the softest sound waves, which it can make too stiff or too soft, and so for the displacements, above all in layers, chains or molecules."}, "notes": ["The force constants are from frozen waves at 8 distinct wavevectors, on a superlattice that is at least 12 Å across.", "The LO–TO splitting is from Born charges and ε∞ found by perturbation theory with r²SCAN.", "The optical frequencies at Γ are without the shift of the longitudinal modes.", "The sums over the modes are given whether or not the crystal survives to each temperature, and leave out anharmonicity and thermal expansion.", "An instability between the calculated wavevectors could be missed, as could a weak one to a uniform strain.", "The Debye temperature is that of a Debye spectrum with the same mean frequency, and can lie far from the usual one, which rests on the sound waves.", "Wavevectors q are in the reciprocal axes of the conventional cell. After ≡ comes the shortest equivalent one.", "The remaining notes are on the crystal's structure and ground state.", "The gap of an oxide of Zn, Cd, In or tetravalent Sn in r²SCAN is often half the real one."], "caution": "The crystal's structure or ground state is in some doubt; see the notes after the results.", "structure": {"cell": {"a": 6.524, "b": 9.219, "c": 3.245}, "sites": [["Mg", "2a", 0, 0, 0], ["Cd", "2b", 0.5, 0, 0], ["Cd", "4f", 0.25, 0.25, 0.5], ["O", "4h", 0.2318, 0, 0.5], ["O", "4i", 0, 0.237, 0]], "relaxed_in": "r²SCAN", "starting_structure": "a guess, made by putting other elements into another crystal's structure, and relaxing or resizing it with learned potentials"}, "values": {"has_imaginary_modes": false, "highest_frequency_cm-1": 533, "optical_frequencies_at_gamma_cm-1": [98, 108, 115, 124, 135, 174, 178, 186, 191, 229, 240, 245, 299, 300, 300, 311, 375, 379, 440, 446, 514], "highest_longitudinal_frequency_at_gamma_cm-1": 533, "frequencies_at_zone_boundary_cm-1": {"q = (1/2, 1/2, 0)": [74, 76, 86, 87, 106, 126, 142, 152, 163, 173, 207, 219, 221, 237, 262, 284, 340, 344, 351, 379, 425, 426, 513, 532], "q = (1, 0, 0) ≡ (0, 1, 0)": [79, 81, 83, 97, 119, 124, 125, 163, 168, 181, 192, 238, 252, 253, 282, 286, 306, 358, 368, 390, 422, 422, 494, 515], "q = (1/2, 1/2, 1/2)": [97, 104, 117, 121, 132, 139, 144, 172, 178, 225, 240, 246, 256, 271, 274, 345, 356, 358, 371, 390, 402, 419, 482, 487], "q = (1, 0, 1/2)": [97, 98, 104, 106, 125, 128, 131, 169, 178, 180, 195, 240, 271, 287, 293, 298, 301, 326, 359, 404, 436, 440, 447, 515], "q = (0, 0, 1/2)": [106, 114, 117, 123, 140, 140, 143, 152, 189, 205, 231, 262, 275, 284, 289, 293, 359, 366, 398, 411, 412, 427, 444, 498]}, "dispersion_cm-1": {"(ζ, 0, 0)": {"ζ = 0": [0, 0, 0, 98, 108, 115, 124, 136, 174, 178, 186, 191, 229, 245, 299, 300, 300, 309, 330, 375, 440, 446, 514, 521], "ζ = 1/4*": [36, 39, 71, 97, 114, 115, 116, 146, 167, 179, 194, 199, 224, 247, 291, 296, 310, 313, 348, 367, 441, 443, 517, 519], "ζ = 1/2*": [68, 73, 97, 100, 111, 112, 135, 159, 164, 167, 206, 219, 221, 253, 275, 281, 329, 339, 346, 381, 435, 435, 511, 520], "ζ = 3/4*": [81, 86, 89, 106, 107, 111, 138, 163, 165, 177, 193, 233, 242, 255, 275, 280, 319, 349, 360, 399, 420, 426, 500, 517], "ζ = 1": [79, 81, 83, 97, 119, 124, 125, 163, 168, 181, 192, 238, 252, 253, 282, 286, 306, 358, 368, 390, 422, 422, 494, 515]}, "(0, ζ, 0)": {"ζ = 0": [0, 0, 0, 98, 108, 120, 124, 135, 174, 178, 187, 191, 229, 240, 294, 299, 300, 311, 375, 379, 391, 440, 514, 533], "ζ = 1/4*": [27, 27, 50, 97, 107, 122, 124, 131, 173, 179, 189, 204, 230, 242, 289, 301, 304, 315, 374, 380, 391, 438, 514, 531], "ζ = 1/2*": [51, 52, 94, 95, 106, 124, 124, 131, 172, 180, 192, 234, 236, 245, 278, 296, 303, 342, 372, 385, 392, 433, 510, 524], "ζ = 3/4*": [69, 70, 90, 102, 118, 120, 124, 151, 169, 181, 192, 237, 250, 260, 271, 286, 305, 356, 369, 391, 406, 426, 501, 518], "ζ = 1": [79, 81, 83, 97, 119, 124, 125, 163, 168, 181, 192, 238, 252, 253, 282, 286, 306, 358, 368, 390, 422, 422, 494, 515]}, "(0, 0, ζ)": {"ζ = 0": [0, 0, 0, 98, 108, 115, 124, 135, 175, 178, 186, 191, 240, 245, 299, 300, 300, 311, 325, 379, 440, 446, 512, 514], "ζ = 1/8*": [36, 38, 71, 109, 110, 116, 126, 135, 182, 182, 202, 212, 243, 247, 295, 305, 309, 327, 343, 372, 432, 443, 508, 511], "ζ = 1/4*": [70, 71, 114, 120, 120, 131, 137, 142, 168, 208, 211, 253, 255, 257, 282, 306, 336, 354, 374, 378, 410, 437, 490, 508], "ζ = 3/8*": [95, 95, 120, 125, 137, 140, 144, 149, 176, 206, 241, 246, 267, 276, 286, 305, 352, 375, 381, 397, 404, 438, 459, 502], "ζ = 1/2": [106, 114, 117, 123, 140, 140, 143, 152, 189, 205, 231, 262, 275, 284, 289, 293, 359, 366, 398, 411, 412, 427, 444, 498]}}, "density_of_states": {"bin_width_cm-1": 40, "percent_of_modes": [0, 3, 15, 13, 8, 8, 13, 6, 9, 6, 9, 2, 6, 1]}, "mean_frequency_cm-1": 255, "mean_frequency_by_element_cm-1": {"Mg": 257, "Cd": 137, "O": 344}, "debye_temperature_of_the_mean_frequency_K": 490, "widest_gap_cm-1": 0, "zero_point_energy_meV_per_atom": 47.5, "vibrational_free_energy_meV_per_atom": {"50 K": 47, "100 K": 45, "200 K": 32, "298 K": 11, "600 K": -96, "1000 K": -295}, "vibrational_entropy_J_per_K_mol_atoms": {"50 K": 1.7, "100 K": 6.8, "200 K": 17.1, "298 K": 25.2, "600 K": 41.3, "1000 K": 53.7}, "isochoric_heat_capacity_J_per_K_mol_atoms": {"50 K": 4.2, "100 K": 10.9, "200 K": 18.6, "298 K": 21.6, "600 K": 24.0, "1000 K": 24.6}, "isochoric_specific_heat_at_298_K_J_per_g_K": 0.405, "mean_on_site_force_constant_N_per_m": {"Mg": 102, "Cd": 149, "O": 122}, "rms_displacement_along_one_axis_at_298_K_Å": {"Mg": 0.084, "Cd": 0.074, "O": 0.085}, "rms_displacement_along_one_axis_at_0_K_Å": {"Mg": 0.055, "Cd": 0.036, "O": 0.059}, "rms_displacement_by_axis_at_298_K_Å": {"Mg": {"a": 0.084, "b": 0.08, "c": 0.088}, "Cd": {"a": 0.073, "b": 0.075, "c": 0.073}, "O": {"a": 0.085, "b": 0.086, "c": 0.086}}}, "ground_state": {"method": "r²SCAN", "program": "dft", "energy_above_hull_meV_per_atom": 61, "magnetic_order": "none"}, "notes_on_the_results": {"notes": ["For the interpolation, each force constant, apart from the dipoles' part, which is summed by Ewald's method, is shared among its pair's periodic images, with weights that fall as the seventh power of their distance, and the shares are then adjusted to meet Born and Huang's conditions of rotational invariance and zero stress. That leaves the modes at the superlattice's own wavevectors as they were calculated.", "The zone's boundary is listed only where a wave doubles the cell. The softest mode there has 94% of its kinetic energy on Cd, and moves the atoms mostly along c. Cd moves furthest.", "The spectrum has no gap wider than 6 cm⁻¹.", "The dispersion's lines are in the reciprocal axes of the conventional cell, and run from Γ up to the wave that doubles the primitive cell. A point with * is interpolated, which is least sure for the lowest branches, and can make a real mode imaginary, or an imaginary one real. At ζ = 0 the longitudinal modes have their shift for that direction.", "The remaining notes are on the crystal's structure and ground state.", "Learned potentials relaxed some other structures of this formula and put them higher, and DFT didn't calculate them, so one may still be lower."]}, "run_times": {"this_property": ["r²SCAN single point (8 atoms, 768 k-points): 14 s on 4 vCPUs (AMD EPYC).", "r²SCAN single point, 54 runs: from 15 s (8 atoms, 768 k-points) to 1.7 min (32 atoms, 192 k-points) on 16 vCPUs (AMD EPYC), summing to 39 min.", "r²SCAN DFPT permittivity and Born charges with their ground state (8 atoms, 384 k-points, further k-points of its own for the field's response): 44 s on 16 vCPUs (AMD EPYC).", "phonopy, phonon spectrum and thermal properties from given force constants (8 atoms): 3 s on 4 vCPUs (AMD EPYC).", "phonopy, phonon spectrum and thermal properties from given force constants (8 atoms): 8 s on 1 vCPU (Intel Xeon).", "phonopy, phonon density of states from given force constants (8 atoms): 3 s on 1 vCPU (Intel Xeon).", "phonopy, phonon dispersion from given force constants (8 atoms): 1 s on 1 vCPU (Intel Xeon).", "Together these used 11 vCPU-hours."]}}